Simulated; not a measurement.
{"title": "Ordered monolayers of R–PO(OH)₂ (R = undec-10-enyl) on bare Co(0001)", "method": "Plane-wave PAW DFT in VASP 6.6.1, at 0 K with no vibrations. rev-vdW-DF2 relaxed the structures, and r²SCAN+rVV10, optB88-vdW and BEEF-vdW are single points on those. The three vdW-DFs use VASP's recommended PAW datasets at 500 eV, and r²SCAN+rVV10 harder ones at 600 eV. The single points have real-space projectors, a dipole correction and on a metal a finer mesh of k-points than the relaxations. Smearing is Gaussian, of 0.15 eV on a metal and otherwise 0.03, and energies are extrapolated to none. At each density, rigid molecules with extended chains were packed from random starts, the learned potential PET-MAD-S with D3 relaxed and varied the best of those, and DFT relaxed the lowest few. The free molecule is the lowest of up to four conformers, with its chain extended. A second search on the potential began from the lowest arrangements of the heads and their protons that it had found with ethyl tails. The face is a ferromagnet, with collinear spins.", "known_errors": "This kind of calculation missed our marks against measured monolayers, each of which was compared at its measured density, or else at the one with the lowest energy per molecule. For 33 layers the change of work function was off by 0.5 to 0.6 eV (69 to 87%, by the functional), mostly too negative, which is about as poor as guessing one value. Only 8 of those were measured from a clean face, and there rev-vdW-DF2 was off by 0.4 eV (56%). The tilts of 22 were off by 23° (109%), mostly too large. The thicknesses of 13 were off by 18%, and the densities of 18 by 19%, both mostly too small. The energies are unchecked. A second, harder search of 55 random layers found a packing over 0.1 eV lower for 3 of them, by up to 0.3 eV (16%). It moved their changes of work function, which depend strongly on the packing, by about 0.14 eV (12%) on average, and by up to 1.6 eV. Finer k-points moved 16 layers' energies by at most 0.02 eV (0.3% on average). The layer is a perfect crystal with at most three molecules in its cell, on a flat face. So small a cell can space the heads unevenly, which overstates a layer's crowding. A real layer has disordered chains, domains and pinholes, and may rebuild the face, as thiolates do on Cu, Ag and Au by binding adatoms. The search started from the stated form of the head, with acidic protons free to move, so another form may be lower. No barrier to forming the layer, or to its falling apart, was calculated. The energies leave out the entropy that a gas loses on binding, and any solvent, so they don't by themselves say which density forms. ", "face": {"name": "bare Co(0001)", "made": "The slab was cut from the bulk crystal, with 4 atomic layers. The lowest 2 are held at the bulk's places. It keeps the lattice constants of r²SCAN+rVV10, and was relaxed again in each layer's own cell."}, "molecule": {"formula": "C₁₁H₂₃O₃P", "smiles": "OP(=O)(O)CCCCCCCCCC=C", "R": "undec-10-enyl"}, "equation": "R–PO(OH)₂ → RPO₃H* + ½ H₂", "notation": "* marks what is on the face, and a negative energy is downhill from the clean face and the gas. A tilt is from the face's normal, and the thickness runs from the clean face's highest atom to each molecule's highest, both other than H, and is averaged over the cell's molecules. The change of work function is that of the vacuum level over the face, against that under the slab. The change of moment is the whole cell's spin less the clean slab's, and is uncertain by about 0.2 μB, a third of a thiolate's.", "layers": [{"molecules_per_nm²": 4.76, "area_per_molecule_Å²": 21.0, "molecules_in_the_cell": 1, "k_points": "8×10, and 6×7 in r²SCAN+rVV10", "energy_of_the_equation_per_molecule_eV": {"rev-vdW-DF2": -2.52, "r²SCAN+rVV10": -2.66, "optB88-vdW": -2.97, "BEEF-vdW": -1.96}, "energy_per_area_in_rev-vdW-DF2_eV_per_nm²": -12.0, "change_of_work_function_eV": {"rev-vdW-DF2": -1.34, "r²SCAN+rVV10": -1.34, "optB88-vdW": -1.29, "BEEF-vdW": -1.15}, "change_of_moment_per_molecule_μB": {"rev-vdW-DF2": 0.0, "r²SCAN+rVV10": 0.3, "optB88-vdW": 0.0, "BEEF-vdW": 0.0}, "work_function_of_the_clean_slab_eV": {"rev-vdW-DF2": 5.23, "r²SCAN+rVV10": 5.12, "optB88-vdW": 5.24, "BEEF-vdW": 5.14}, "tilt_of_each_tail_degrees": [18], "thickness_Å": 16.2, "gauche_bonds_within_the_cell's_tails": 0, "each_molecule's_bonds_to_the_face_Å": ["O–Co 2.05, O–Co 2.10, O–Co 2.31"], "packings_relaxed_with_the_potential": 234, "DFT's_other_packings_above_it_eV_per_molecule": [0.01, 0.02, 0.09]}, {"molecules_per_nm²": 3.81, "area_per_molecule_Å²": 26.3, "molecules_in_the_cell": 1, "k_points": "7×10, and 5×7 in r²SCAN+rVV10", "energy_of_the_equation_per_molecule_eV": {"rev-vdW-DF2": -2.44, "r²SCAN+rVV10": -2.7, "optB88-vdW": -2.91, "BEEF-vdW": -1.62}, "energy_per_area_in_rev-vdW-DF2_eV_per_nm²": -9.3, "change_of_work_function_eV": {"rev-vdW-DF2": -1.3, "r²SCAN+rVV10": -1.37, "optB88-vdW": -1.25, "BEEF-vdW": -1.14}, "change_of_moment_per_molecule_μB": {"rev-vdW-DF2": 0.0, "r²SCAN+rVV10": 0.4, "optB88-vdW": 0.1, "BEEF-vdW": 0.1}, "work_function_of_the_clean_slab_eV": {"rev-vdW-DF2": 5.22, "r²SCAN+rVV10": 5.12, "optB88-vdW": 5.23, "BEEF-vdW": 5.14}, "tilt_of_each_tail_degrees": [51], "thickness_Å": 11.7, "gauche_bonds_within_the_cell's_tails": 0, "each_molecule's_bonds_to_the_face_Å": ["O–Co 2.06, O–Co 2.11, O–Co 2.20"], "packings_relaxed_with_the_potential": 239, "DFT's_other_packings_above_it_eV_per_molecule": [0.0, 0.01]}, {"molecules_per_nm²": 3.17, "area_per_molecule_Å²": 31.5, "molecules_in_the_cell": 1, "k_points": "6×10, and 4×7 in r²SCAN+rVV10", "energy_of_the_equation_per_molecule_eV": {"rev-vdW-DF2": -2.47, "r²SCAN+rVV10": -2.61, "optB88-vdW": -2.94, "BEEF-vdW": -1.77}, "energy_per_area_in_rev-vdW-DF2_eV_per_nm²": -7.8, "change_of_work_function_eV": {"rev-vdW-DF2": -0.94, "r²SCAN+rVV10": -0.99, "optB88-vdW": -0.9, "BEEF-vdW": -0.8}, "change_of_moment_per_molecule_μB": {"rev-vdW-DF2": 0.1, "r²SCAN+rVV10": 0.3, "optB88-vdW": 0.1, "BEEF-vdW": 0.1}, "work_function_of_the_clean_slab_eV": {"rev-vdW-DF2": 5.22, "r²SCAN+rVV10": 5.11, "optB88-vdW": 5.24, "BEEF-vdW": 5.13}, "tilt_of_each_tail_degrees": [58], "thickness_Å": 10.5, "gauche_bonds_within_the_cell's_tails": 0, "each_molecule's_bonds_to_the_face_Å": ["O–Co 1.98, O–Co 2.01"], "packings_relaxed_with_the_potential": 236, "DFT's_other_packings_above_it_eV_per_molecule": [0.06, 0.17]}], "between_the_densities": {"molecules_per_nm²_with_the_lowest_energy_per_molecule": {"rev-vdW-DF2": 4.76, "r²SCAN+rVV10": 3.81, "optB88-vdW": 4.76, "BEEF-vdW": 4.76}, "one_density_is_within_0.05_eV_of_the_lowest_in_every_method": true, "energy_of_each_added_molecule_eV": {"from 3.17 to 3.81 per nm²": {"rev-vdW-DF2": -2.3, "r²SCAN+rVV10": -3.2, "optB88-vdW": -2.8, "BEEF-vdW": -0.9}, "from 3.81 to 4.76 per nm²": {"rev-vdW-DF2": -2.9, "r²SCAN+rVV10": -2.5, "optB88-vdW": -3.2, "BEEF-vdW": -3.3}}, "note": "An added molecule's energy is a small difference between two layers, which magnifies their errors several times."}, "structure_of_one_layer": {"molecules_per_nm²": 4.76, "cell_Å": [[-4.927, 0.0, 0.0], [0.0, -4.267, 0.0], [0.0, 0.0, 42.0]], "atoms_Å": ["Co -3.69 -0.71 1.00 held", "Co -2.46 -1.42 3.00 held", "Co -3.68 -0.71 5.05", "Co -2.46 -1.46 7.05", "Co -1.23 -0.71 1.00 held", "Co 0.00 -1.42 3.00 held", "Co -1.25 -0.72 5.04", "Co -0.01 -1.40 6.96", "Co -2.46 -2.84 1.00 held", "Co -1.23 -3.56 3.00 held", "Co -2.47 -2.84 5.04", "Co -1.24 -3.55 6.93", "Co 0.00 -2.84 1.00 held", "Co -3.69 -3.56 3.00 held", "Co 0.00 -2.84 5.03", "Co -3.72 -3.56 6.98", "O 5.31 -8.50 8.72", "P 6.28 -9.09 9.79", "O 7.15 -7.97 10.46", "O 7.22 -10.13 9.13", "C 5.29 -9.78 11.13", "C 6.03 -9.98 12.46", "C 5.11 -10.55 13.54", "C 5.85 -10.82 14.86", "C 4.95 -11.38 15.96", "C 5.71 -11.69 17.25", "C 4.83 -12.25 18.37", "C 5.60 -12.57 19.65", "C 4.72 -13.11 20.78", "C 5.52 -13.47 22.00", "C 5.38 -12.90 23.20", "H 7.27 -11.38 9.87", "H 4.86 -10.73 10.75", "H 4.44 -9.08 11.25", "H 6.88 -10.67 12.31", "H 6.45 -9.02 12.79", "H 4.27 -9.86 13.72", "H 4.65 -11.50 13.18", "H 6.68 -11.52 14.67", "H 6.32 -9.88 15.21", "H 4.13 -10.66 16.17", "H 4.45 -12.30 15.60", "H 6.20 -10.76 17.62", "H 6.53 -12.40 17.04", "H 4.01 -11.53 18.60", "H 4.32 -13.17 18.01", "H 6.12 -11.66 20.00", "H 6.40 -13.30 19.42", "H 4.19 -14.01 20.41", "H 3.95 -12.37 21.05", "H 6.27 -14.26 21.87", "H 4.64 -12.11 23.37", "H 6.00 -13.19 24.05"]}, "run_times": ["rev-vdW-DF2 relaxation of a molecule in VASP, with the learned potential PET-MAD-S choosing the steps, 3 runs (38 atoms): 414 to 546 s each on 32 vCPUs (AMD EPYC, Intel Xeon).", "single points of a molecule in VASP, in rev-vdW-DF2, optB88-vdW, BEEF-vdW (38 atoms): 464 s on 32 vCPUs (AMD EPYC).", "single points of a molecule in VASP, in r²SCAN+rVV10 (38 atoms): 563 s on 32 vCPUs (AMD EPYC).", "rev-vdW-DF2 relaxation of a molecule in VASP, with the learned potential PET-MAD-S choosing the steps (2 atoms): 160 s on 8 vCPUs (AMD EPYC).", "single points of a molecule in VASP, in rev-vdW-DF2, optB88-vdW, BEEF-vdW (2 atoms): 206 s on 8 vCPUs (AMD EPYC).", "single points of a molecule in VASP, in r²SCAN+rVV10 (2 atoms): 183 s on 8 vCPUs (AMD EPYC).", "search over packings with the learned potential PET-MAD-S and D3, 18 runs (28 to 61 atoms): 163 to 783 s each on 16 vCPUs (AMD EPYC, Intel Xeon).", "rev-vdW-DF2 relaxation in VASP, with the learned potential PET-MAD-S choosing the steps, 10 runs (53 to 61 atoms): 3,334 to 6,772 s each on 32 vCPUs (AMD EPYC, Intel Xeon).", "rev-vdW-DF2 relaxation in VASP, with the learned potential PET-MAD-S choosing the steps, 8 runs (16 to 24 atoms): 1,222 to 5,184 s each on 16 vCPUs (AMD EPYC).", "single points in VASP, in rev-vdW-DF2, optB88-vdW, BEEF-vdW, with spin, 10 runs (16 to 61 atoms): 2,452 to 7,187 s each on 32 vCPUs (AMD EPYC, Intel Xeon).", "single points in VASP, in r²SCAN+rVV10, with spin, 6 runs (16 to 61 atoms): 4,333 to 15,443 s each on 32 vCPUs (AMD EPYC, Intel Xeon)."]}